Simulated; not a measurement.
{"subject": "Diffusion of S in place of Si, with one Si vacancy, along the coincidence interface of tetragonal MoSi2(110) with bcc Ta(110)", "series": ["Vacancies, alone or with a guest, diffusing along the coincidence interface of tetragonal MoSi2(110) with bcc Ta(110), in which the moving element changes", "Diffusion of S in place of Si, with one Si vacancy, along interfaces of MoSi2 (C11b), in which the liner or cap changes"], "method": "Plane-wave PAW r²SCAN, at a cutoff of 450 eV, with no spin–orbit coupling, zero-point energy, tunnelling or entropy. The periodic cell has 164 sites and one defect, 9.1 Å from its images. Its size is fixed, as are the atoms at its second interface, 13.6 Å away through the MoSi2 and 9.5 Å on the other side. The perfect crystal's cell has 81 sites, and meshes that are about as dense. The perfect crystal's lowest form was also relaxed in r²SCAN in a cell of 432 sites. That changes its lowest energy by -0.21 eV in r²SCAN, -0.15 eV in PBEsol and -0.17 eV in RPBE, and the segregation energies count from there. The perfect crystal's barriers are still the smaller cell's. A learned potential proposed the defect's forms and the hops between them, some of several atoms at once, from 4.5 Å into the MoSi2, where heights are negative, to 1.0 Å beyond the interface. The guest wasn't tried on the sites of the Ta or inside that, where it may lie lower. An optimiser of ours then relaxed on r²SCAN's forces the forms that might be lowest, and the forms and saddles of the lowest routes, aiming at 0.03 eV/Å, on 4 k-points and with a Gaussian smearing of 0.25 eV. Those runs had no spin. Hops in which atoms pass from site to site in a ring round the cell, or that take an antisite about half its width from the rest of the defect, were left out. Each relaxed hop was traced from end to end, in steps that move no atom by more than about 1 Å, so a short one may have no points but its ends and its top. No frequencies were calculated. Each energy is a single point on 22 k-points, with a search for lower electronic states, extrapolated from a smearing of 0.15 eV. There the program solves a few k-points and interpolates to the rest, and the search's trials take a coarser mesh. The other methods are such single points on r²SCAN's deciding structures, on 22 k-points, scaled to their own volume of MoSi2: PBEsol (300 eV, lengths × 0.9978) and RPBE (300 eV, lengths × 1.0101). Lengths, charges and moments are r²SCAN's. A route is a chain of hops that carries S on without end, at least partly along the named direction, and its migration barrier is its highest point over that defect's lowest form. A guest and its vacancy or extra atom travel together, within about half the cell's width, so routes on which they part are left out. Of the host's atoms only Si was sent from site to site, so forms and routes with antisites weren't sought, though any that turned up count. They could raise or lower the barrier. Each migration barrier counts from the lowest state in its own cell, so where the interface binds the mover it can have a higher one than the crystal and still carry more.", "known_errors": "In random cases without a gap, a second search, twice as hard and on another potential, changed the easiest direction's value by 0.03 eV on average (2% of the mean value), and by over 0.1 eV in 4 of 32, and the other direction's by 0.02 eV on average (1% of the mean value), and by over 0.1 eV in 3 of 32. In tests, mostly of metals' grain boundaries, a new search in a cell of about twice the area changed the easiest direction's value by 0.15 eV on average (8% of the mean value), and by over 0.1 eV in 7 of 12, and the other direction's by 0.13 eV on average (6% of the mean value), and by over 0.1 eV in 3 of 11. One ordered boundary or interface at 0 K isn't a real one, which is more disordered and has many routes. In MoSi2 and WSi2 a defect's energy can converge slowly with the cell's size. So a weak binding's sign may differ at a lower coverage. ", "lab_check": "This sort missed its lab check, of activation energies along wires' interfaces. Differences between liners or caps were off by 0.39 eV, or 128% of their measured size. Real liners and caps are often amorphous, and ours are crystals.", "clean_interface": {"method": "r²SCAN", "surface_cells_of_wire_and_partner": [3, 7], "angle_between_their_shortest_lattice_vectors_deg": 24.7, "wire_strain_percent": 0, "partner_principal_strains_percent": [1.4, -3.1], "wire_thickness_A": 13.6, "partner_thickness_A": 9.4, "wire_atoms_in_a_full_layer": 18, "wire_atoms_added_at_the_interface": 0, "wires_outer_layers": [{"atoms": 18, "spacing_from_the_partners_first_layer_A": 2.33}], "pairs_across_the_interface": {"Mo-Ta": {"shortest_A": 2.72, "within_3.89_A": {"pairs_per_nm2": 18.8, "mean_A": 3.07}}, "Si-Ta": {"shortest_A": 2.63, "within_3.37_A": {"pairs_per_nm2": 26.4, "mean_A": 2.77}}}, "work_of_separation_J_m2": 4.39, "work_of_parting_one_layer_within_the_wire_J_m2": 3.89, "found_by": "learned potentials' searches over translations and the number of the wire's formula units, with the lowest forms relaxed in r²SCAN. The orientation and termination were chosen, and the interface was kept sharp."}, "in_the_perfect_crystal": [{"defect": "S in place of Si, with one Si vacancy", "searched": {"PET-MAD": {"starts": 42, "forms": 12, "paths": 19}, "r²SCAN": {"forms": 3, "paths": 2, "further_tops_looked_at": 1}}, "forms": [{"form": "A", "S": {"neighbours_A": {"Mo": [2.46, 2.46, 2.47, 2.47]}, "next_atom_beyond_those_A": 2.86, "Voronoi_volume_A3": 15.5, "from_the_nearest_Si_site_A": 0.34, "Bader_charge_e": -0.9}, "emptiest_Si_site_before_it_was_emptied": {"neighbours_A": {"Si": [2.58, 2.63, 2.63, 2.63, 2.63, 3.2, 3.2, 3.2, 3.2], "Mo": [2.6, 2.6, 2.6, 2.6, 2.62]}, "next_atom_beyond_those_A": 4.11, "Voronoi_volume_A3": 13.4}, "nearest_atom_to_that_site_now_A": 2.23, "S_to_that_A": 2.23, "over_the_lowest_form_eV": {"r²SCAN": 0.0}}, {"form": "B", "S": {"neighbours_A": {"Mo": [2.45, 2.56, 2.56, 2.63, 2.71], "Si": [2.66, 2.67, 2.67, 2.82, 3.07, 3.07]}, "next_atom_beyond_those_A": 3.33, "Voronoi_volume_A3": 15.0, "from_the_nearest_Si_site_A": 0.15, "Bader_charge_e": -0.87}, "emptiest_Si_site_before_it_was_emptied": {"neighbours_A": {"Si": [2.58, 2.63, 2.63, 2.63, 2.63, 3.2, 3.2, 3.2, 3.2], "Mo": [2.6, 2.6, 2.6, 2.6, 2.62]}, "next_atom_beyond_those_A": 4.11, "Voronoi_volume_A3": 13.4}, "nearest_atom_to_that_site_now_A": 2.43, "S_to_that_A": 2.5, "over_the_lowest_form_eV": {"r²SCAN": 0.4}}, {"form": "C", "S": {"neighbours_A": {"Mo": [2.51, 2.51, 2.55, 2.55, 2.68], "Si": [2.6, 2.69, 2.69, 2.76, 2.76]}, "next_atom_beyond_those_A": 3.22, "Voronoi_volume_A3": 13.7, "from_the_nearest_Si_site_A": 0.09, "Bader_charge_e": -0.92}, "emptiest_Si_site_before_it_was_emptied": {"neighbours_A": {"Si": [2.58, 2.63, 2.63, 2.63, 2.63, 3.2, 3.2, 3.2, 3.2], "Mo": [2.6, 2.6, 2.6, 2.6, 2.62]}, "next_atom_beyond_those_A": 4.11, "Voronoi_volume_A3": 13.4}, "nearest_atom_to_that_site_now_A": 2.45, "S_to_that_A": 3.15, "over_the_lowest_form_eV": {"r²SCAN": 0.49}}], "main_hops": [{"hop": 1, "between_forms": ["B", "B"], "atoms_that_move_A": [["S", 2.37]], "S_at_the_top": {"neighbours_A": {"Mo": [2.32, 2.37, 2.62], "Si": [2.38, 2.49]}, "next_atom_beyond_those_A": 2.94, "Voronoi_volume_A3": 16.4, "Bader_charge_e": -0.92}, "top_over_its_two_ends_eV": {"r²SCAN": [0.71, 0.71]}, "top_over_the_lowest_form_eV": {"r²SCAN": 1.1}}, {"hop": 2, "between_forms": ["B", "C"], "atoms_that_move_A": [["Si", 2.46]], "Si_at_the_top": {"neighbours_A": {"Si": [2.36, 2.39], "Mo": [2.38, 2.39]}, "next_atom_beyond_those_A": 2.88, "Voronoi_volume_A3": 16.5, "Bader_charge_e": 0.03}, "top_over_its_two_ends_eV": {"r²SCAN": [0.75, 0.66]}, "top_over_the_lowest_form_eV": {"r²SCAN": 1.15}}], "lowest_route_in_any_direction": {"hops_in_a_repeat": 10, "repeat_A": 4.53, "highest_hop": 2, "migration_barrier_eV": {"r²SCAN": 1.15, "PBEsol": 1.12, "RPBE": 1.05}}}], "at_the_interface": [{"defect": "S in place of Si, with one Si vacancy", "searched": {"PET-MAD": {"starts": 140, "forms": 110, "paths": 187}, "r²SCAN": {"forms": 7, "paths": 5, "further_tops_looked_at": 7}}, "forms": [{"form": "A", "S": {"height_A": -0.45, "neighbours_A": {"Mo": [2.43, 2.43], "Ta": [2.46, 2.46, 2.71, 2.71]}, "next_atom_beyond_those_A": 3.21, "Voronoi_volume_A3": 17.0, "from_the_nearest_Si_site_A": 1.43, "Bader_charge_e": -1.16}, "emptiest_Si_site_before_it_was_emptied": {"height_A": -1.17, "neighbours_A": {"Si": [2.47, 2.59, 2.62, 2.74], "Mo": [2.59, 2.61, 2.62, 2.63], "Ta": [2.66, 2.72]}, "next_atom_beyond_those_A": 3.15, "Voronoi_volume_A3": 13.7}, "nearest_atom_to_that_site_now_A": 1.43, "S_to_that_A": 1.43, "over_the_lowest_form_eV": {"r²SCAN": 0.0}}, {"form": "B", "S": {"height_A": -0.98, "neighbours_A": {"Ta": [2.45, 2.67], "Mo": [2.51, 2.52, 2.68, 2.84], "Si": [2.59, 2.73, 2.8]}, "next_atom_beyond_those_A": 3.32, "Voronoi_volume_A3": 15.0, "from_the_nearest_Si_site_A": 0.22, "Bader_charge_e": -1.08}, "emptiest_Si_site_before_it_was_emptied": {"height_A": -1.17, "neighbours_A": {"Si": [2.47, 2.59, 2.62, 2.74], "Mo": [2.59, 2.61, 2.62, 2.63], "Ta": [2.66, 2.72]}, "next_atom_beyond_those_A": 3.15, "Voronoi_volume_A3": 13.7}, "nearest_atom_to_that_site_now_A": 2.07, "S_to_that_A": 2.63, "over_the_lowest_form_eV": {"r²SCAN": 1.3}}], "main_hops": [{"hop": 1, "between_forms": ["one that isn't listed", "one that isn't listed"], "atoms_that_move_A": [["Si", 2.47]], "Si_at_the_top": {"height_A": -1.55, "neighbours_A": {"Si": [2.36, 2.4], "Mo": [2.39, 2.41]}, "next_atom_beyond_those_A": 2.73, "Voronoi_volume_A3": 16.5, "Bader_charge_e": -0.27}, "top_over_the_lowest_form_eV": {"r²SCAN": 2.0}}, {"hop": 2, "between_forms": ["B", "B"], "atoms_that_move_A": [["S", 2.51]], "S_at_the_top": {"height_A": -1.16, "neighbours_A": {"Mo": [2.23, 2.23], "Ta": [2.34], "Si": [2.69, 2.69]}, "next_atom_beyond_those_A": 3.26, "Voronoi_volume_A3": 16.6, "Bader_charge_e": -0.97}, "top_over_its_two_ends_eV": {"r²SCAN": [0.73, 0.73]}, "top_over_the_lowest_form_eV": {"r²SCAN": 2.03}}], "lowest_route_along_[-111]": {"hops_in_a_repeat": 9, "repeat_A": {"[-111]": 2.27, "the normal to [-111]": 3.92}, "highest_hop": 2, "migration_barrier_eV": {"r²SCAN": 2.03, "PBEsol": 1.85, "RPBE": 1.83}}, "lowest_route_along_the_normal_to_[-111]": {"hops_in_a_repeat": 9, "repeat_A": {"[-111]": 2.27, "the normal to [-111]": 3.92}, "highest_hop": 2, "migration_barrier_eV": {"r²SCAN": 2.03, "PBEsol": 1.85, "RPBE": 1.83}}}], "result": {"in the perfect crystal": {"migration_barrier_eV": {"r²SCAN": 1.15, "PBEsol": 1.12, "RPBE": 1.05}}, "along [-111]": {"migration_barrier_eV": {"r²SCAN": 2.03, "PBEsol": 1.85, "RPBE": 1.83}}, "along the normal to [-111]": {"migration_barrier_eV": {"r²SCAN": 2.03, "PBEsol": 1.85, "RPBE": 1.83}}, "segregation_energy_eV_negative_if_bound": {"r²SCAN": -1.48, "PBEsol": -1.29, "RPBE": -1.31}, "easiest_top_over_the_lowest_state_in_the_perfect_crystal_eV": {"r²SCAN": 0.55, "PBEsol": 0.55, "RPBE": 0.52}, "easiest_direction_less_the_perfect_crystal_eV": {"r²SCAN": 0.88, "PBEsol": 0.72, "RPBE": 0.78}, "agreement": "The methods agree on the sign. In r²SCAN, PBEsol and RPBE the migration barrier is higher along the interface. They span 0.16 eV, or 18% of the largest.", "with_the_segregation_energy_counted": {"about": "That difference plus the segregation energy is the change in the activation energy of the flux that this defect carries, while it's dilute and in equilibrium with the perfect crystal. A strongly bound one soon fills its sites, and then gains less. Another defect may carry more.", "easiest_direction_less_the_perfect_crystal_eV": {"r²SCAN": -0.6, "PBEsol": -0.57, "RPBE": -0.52}, "agreement": "The methods agree on the sign. In r²SCAN, PBEsol and RPBE that flux has a lower activation energy along the interface. They span 0.08 eV, or 13% of the largest."}, "log10_rates": {"about": "The common logarithm of (kT/h) exp(−E/kT), per second, with that migration barrier as E. The prefactor is assumed, and entropies and correlation are left out, so it may be off by a few powers of ten. It's for a defect that is already there.", "at_100_C": {"easiest direction": {"r²SCAN": -14.5, "PBEsol": -12.1, "RPBE": -11.8, "spread": 2.7}, "perfect crystal": {"r²SCAN": -2.6, "PBEsol": -2.2, "RPBE": -1.3, "spread": 1.3}}, "at_400_C": {"easiest direction": {"r²SCAN": -2.1, "PBEsol": -0.7, "RPBE": -0.6, "spread": 1.5}, "perfect crystal": {"r²SCAN": 4.5, "PBEsol": 4.8, "RPBE": 5.3, "spread": 0.8}}}}, "structures": {"of": "S in place of Si, with one Si vacancy, at the interface, relaxed in r²SCAN", "cell_A": [[-4.5389, 7.8367, 0.0], [-9.0132, -7.8367, 0.0], [0.0, 0.0, 23.0665]], "interface_at_z_A": 11.53, "symbols": "Mo Mo Mo Ta Ta Ta Ta Ta Ta Ta Mo Mo Mo Ta Ta Ta Ta Ta Ta Ta Si Si Si Si Si Si Si Si Si Si Si Si Mo Mo Mo Mo Mo Mo Mo Mo Mo Mo Mo Mo Mo Mo Mo Ta Ta Ta Ta Ta Ta Ta Ta Ta Ta Ta Ta Ta Ta Ta Ta Ta Ta Ta Ta Ta Mo Mo Mo Mo Mo Mo Mo Mo Mo Mo Mo Mo Mo Mo Mo Ta Ta Ta Ta Ta Ta Ta Ta Ta Ta Ta Ta Ta Ta Ta Ta Ta Ta Ta Ta Ta Si Si Si Si Si Si Si Si Si Si Si Si Si Si Si Si Si Si Si Si Si Si Si Si Si Si Si Si Si Si Si Si Si Si Si Si Si Si Si Si Si Si Si Si Si Si Si Si Si Si Si Si Si Si Si Si Si Si S", "lowest_form_A": [[1.92, 5.04, 22.15], [4.14, 9.02, 22.21], [-0.3, 1.06, 22.21], [5.0, 8.04, 19.82], [7.56, 7.0, 19.84], [-1.15, 2.05, 19.82], [-0.79, 4.87, 19.8], [1.75, 3.68, 19.73], [2.1, 6.41, 19.73], [4.64, 5.22, 19.8], [4.19, 1.12, 22.15], [6.42, 5.1, 22.21], [1.97, -2.85, 22.21], [7.27, 4.12, 19.82], [9.84, 3.08, 19.84], [1.12, -1.87, 19.82], [1.48, 0.95, 19.8], [4.02, -0.24, 19.73], [4.37, 2.49, 19.73], [6.91, 1.3, 19.8], [4.13, 6.5, 22.04], [4.17, 3.78, 22.1], [6.46, 10.2, 22.12], [6.4, 7.73, 22.12], [1.95, 2.39, 22.1], [-0.28, 3.59, 22.04], [6.4, 2.58, 22.04], [6.44, -0.14, 22.1], [8.73, 6.28, 22.12], [8.67, 3.81, 22.12], [4.22, -1.53, 22.1], [1.99, -0.33, 22.04], [3.06, 3.08, 1.29], [5.3, 7.02, 1.32], [-1.45, 3.07, 1.32], [1.92, 5.04, 3.57], [4.17, 8.96, 3.58], [-0.32, 1.13, 3.58], [3.06, 3.08, 5.84], [5.3, 7.01, 5.84], [-1.46, 3.09, 5.83], [1.93, 5.05, 8.13], [4.15, 8.98, 8.1], [-0.28, 1.14, 8.04], [3.06, 3.08, 10.34], [5.26, 7.11, 10.31], [-1.42, 3.07, 10.3], [0.34, 2.9, 12.66], [0.59, 5.63, 12.74], [3.21, 4.45, 12.74], [3.5, 7.17, 12.66], [6.07, 6.01, 12.77], [6.46, 8.94, 12.63], [0.05, 0.15, 12.77], [7.86, 9.81, 15.06], [-0.84, 4.78, 15.08], [1.75, 3.65, 15.09], [2.09, 6.44, 15.09], [4.66, 5.3, 15.12], [5.0, 8.12, 15.04], [7.56, 7.0, 15.12], [6.43, 8.96, 17.4], [9.0, 7.86, 17.44], [0.3, 2.82, 17.38], [0.61, 5.6, 17.39], [3.22, 4.49, 17.39], [3.55, 7.27, 17.38], [6.13, 6.15, 17.44], [5.33, -0.83, 1.29], [7.56, 3.1, 1.32], [0.82, -0.85, 1.32], [4.19, 1.12, 3.57], [6.44, 5.04, 3.58], [1.95, -2.79, 3.58], [5.33, -0.83, 5.84], [7.58, 3.08, 5.83], [0.81, -0.85, 5.84], [4.19, 1.11, 8.13], [6.4, 5.03, 8.04], [1.97, -2.81, 8.1], [5.33, -0.83, 10.34], [7.54, 3.1, 10.3], [0.86, -0.94, 10.31], [2.62, -1.0, 12.66], [2.91, 1.72, 12.74], [5.52, 0.54, 12.74], [5.78, 3.27, 12.66], [8.43, 2.17, 12.67], [8.67, 5.07, 12.63], [2.23, -3.84, 12.67], [10.13, 5.89, 15.04], [1.46, 0.87, 15.12], [4.03, -0.27, 15.09], [4.37, 2.52, 15.09], [6.95, 1.39, 15.08], [7.27, 4.2, 15.06], [9.83, 3.08, 15.05], [8.7, 5.04, 17.4], [11.27, 3.93, 17.41], [2.57, -1.1, 17.38], [2.89, 1.68, 17.39], [5.5, 0.56, 17.39], [5.82, 3.35, 17.38], [8.4, 2.24, 17.41], [3.04, 8.33, 1.32], [3.04, 5.71, 1.3], [7.56, 8.31, 1.34], [5.3, 9.61, 1.33], [0.81, 4.37, 1.3], [0.81, 1.76, 1.32], [4.19, 6.36, 3.58], [4.17, 3.73, 3.58], [6.44, 10.28, 3.59], [6.42, 7.65, 3.59], [1.94, 2.44, 3.58], [-0.34, 3.73, 3.58], [3.05, 8.31, 5.85], [3.04, 5.69, 5.85], [7.57, 8.31, 5.85], [5.29, 9.61, 5.86], [0.81, 4.4, 5.85], [0.8, 1.77, 5.87], [4.18, 6.37, 8.11], [4.18, 3.76, 8.13], [6.45, 10.24, 8.12], [6.46, 7.64, 8.13], [1.94, 2.41, 8.13], [-0.32, 3.72, 8.1], [3.0, 8.46, 10.41], [3.07, 5.73, 10.37], [5.32, 9.69, 10.34], [0.83, 4.35, 10.36], [0.77, 1.59, 10.4], [5.31, 4.41, 1.32], [5.31, 1.8, 1.3], [9.83, 4.39, 1.33], [7.57, 5.69, 1.34], [3.08, 0.45, 1.3], [3.08, -2.16, 1.32], [6.46, 2.44, 3.58], [6.44, -0.19, 3.58], [8.71, 6.36, 3.59], [8.69, 3.73, 3.59], [4.22, -1.48, 3.58], [1.93, -0.19, 3.58], [5.32, 4.4, 5.87], [5.31, 1.77, 5.85], [9.84, 4.39, 5.86], [7.56, 5.69, 5.85], [3.08, 0.48, 5.85], [3.06, -2.14, 5.85], [6.44, 2.45, 8.1], [6.45, -0.16, 8.12], [8.67, 6.37, 8.13], [8.68, 3.77, 8.12], [4.21, -1.5, 8.12], [1.93, -0.2, 8.11], [5.35, 4.58, 10.4], [5.29, 1.82, 10.36], [9.81, 4.31, 10.34], [3.05, 0.44, 10.37], [3.12, -2.29, 10.41], [7.57, 7.0, 11.08]], "top_of_the_easiest_route_A": [[1.92, 5.04, 22.15], [4.14, 9.02, 22.21], [-0.3, 1.06, 22.21], [5.0, 8.04, 19.82], [7.56, 7.0, 19.84], [-1.15, 2.05, 19.82], [-0.79, 4.87, 19.8], [1.75, 3.68, 19.73], [2.1, 6.41, 19.73], [4.64, 5.22, 19.8], [4.19, 1.12, 22.15], [6.42, 5.1, 22.21], [1.97, -2.85, 22.21], [7.27, 4.12, 19.82], [9.84, 3.08, 19.84], [1.12, -1.87, 19.82], [1.48, 0.95, 19.8], [4.02, -0.24, 19.73], [4.37, 2.49, 19.73], [6.91, 1.3, 19.8], [4.13, 6.5, 22.04], [4.17, 3.78, 22.1], [6.46, 10.2, 22.12], [6.4, 7.73, 22.12], [1.95, 2.39, 22.1], [-0.28, 3.59, 22.04], [6.4, 2.58, 22.04], [6.44, -0.14, 22.1], [8.73, 6.28, 22.12], [8.67, 3.81, 22.12], [4.22, -1.53, 22.1], [1.99, -0.33, 22.04], [3.06, 3.08, 1.29], [5.29, 7.02, 1.32], [-1.44, 3.07, 1.32], [1.92, 5.04, 3.57], [4.17, 8.96, 3.58], [-0.32, 1.12, 3.58], [3.06, 3.08, 5.84], [5.31, 7.0, 5.82], [-1.46, 3.09, 5.82], [1.92, 5.04, 8.12], [4.13, 8.96, 8.04], [-0.28, 1.13, 8.04], [3.05, 3.07, 10.34], [5.22, 7.09, 10.3], [-1.37, 3.0, 10.3], [0.34, 2.89, 12.67], [0.62, 5.62, 12.75], [3.23, 4.46, 12.75], [3.51, 7.2, 12.67], [6.13, 6.05, 12.69], [6.43, 8.96, 12.71], [-0.03, 0.07, 12.67], [7.88, 9.82, 15.09], [-0.82, 4.78, 15.1], [1.76, 3.64, 15.08], [2.09, 6.44, 15.08], [4.67, 5.3, 15.1], [4.98, 8.1, 15.09], [7.56, 7.0, 15.09], [6.43, 8.96, 17.41], [9.0, 7.85, 17.42], [0.31, 2.82, 17.39], [0.62, 5.6, 17.39], [3.23, 4.48, 17.39], [3.54, 7.27, 17.39], [6.13, 6.15, 17.43], [5.33, -0.83, 1.29], [7.56, 3.1, 1.32], [0.82, -0.85, 1.32], [4.19, 1.12, 3.58], [6.44, 5.04, 3.58], [1.95, -2.79, 3.58], [5.33, -0.84, 5.84], [7.57, 3.1, 5.84], [0.82, -0.85, 5.84], [4.19, 1.12, 8.13], [6.42, 5.08, 8.12], [1.96, -2.83, 8.12], [5.34, -0.82, 10.34], [7.46, 3.25, 10.33], [0.93, -1.0, 10.34], [2.62, -1.0, 12.7], [2.89, 1.72, 12.75], [5.49, 0.53, 12.75], [5.77, 3.25, 12.7], [8.42, 2.18, 12.67], [8.7, 5.04, 12.65], [2.26, -3.8, 12.69], [10.13, 5.89, 15.06], [1.44, 0.85, 15.07], [4.02, -0.27, 15.09], [4.36, 2.52, 15.09], [6.95, 1.4, 15.07], [7.27, 4.19, 15.06], [9.84, 3.08, 15.09], [8.7, 5.04, 17.4], [11.27, 3.94, 17.43], [2.58, -1.1, 17.39], [2.89, 1.68, 17.39], [5.5, 0.56, 17.39], [5.81, 3.35, 17.39], [8.4, 2.24, 17.42], [3.04, 8.33, 1.32], [3.04, 5.71, 1.3], [7.56, 8.31, 1.33], [5.3, 9.61, 1.33], [0.81, 4.37, 1.3], [0.81, 1.76, 1.32], [4.18, 6.36, 3.57], [4.17, 3.73, 3.58], [6.44, 10.28, 3.58], [6.42, 7.65, 3.58], [1.95, 2.44, 3.58], [-0.34, 3.73, 3.57], [3.05, 8.32, 5.87], [3.04, 5.69, 5.84], [7.58, 8.31, 5.82], [5.28, 9.61, 5.82], [0.82, 4.4, 5.84], [0.8, 1.77, 5.87], [4.16, 6.37, 8.09], [4.17, 3.76, 8.12], [6.43, 10.26, 8.02], [6.43, 7.66, 8.02], [1.94, 2.4, 8.13], [-0.31, 3.71, 8.09], [3.03, 8.55, 10.45], [3.01, 5.75, 10.38], [0.84, 4.34, 10.38], [0.82, 1.53, 10.45], [5.31, 4.41, 1.32], [5.31, 1.8, 1.3], [9.83, 4.39, 1.33], [7.57, 5.69, 1.33], [3.08, 0.45, 1.3], [3.08, -2.16, 1.32], [6.46, 2.44, 3.58], [6.44, -0.19, 3.58], [8.71, 6.35, 3.59], [8.69, 3.73, 3.59], [4.22, -1.48, 3.58], [1.93, -0.19, 3.58], [5.32, 4.4, 5.85], [5.31, 1.77, 5.85], [9.84, 4.4, 5.87], [7.56, 5.69, 5.87], [3.08, 0.48, 5.85], [3.07, -2.15, 5.85], [6.45, 2.45, 8.12], [6.45, -0.16, 8.13], [8.7, 6.38, 8.16], [8.7, 3.7, 8.16], [4.22, -1.5, 8.12], [1.94, -0.2, 8.12], [5.24, 4.55, 10.45], [5.3, 1.83, 10.38], [9.84, 4.18, 10.39], [7.56, 5.9, 10.39], [3.09, 0.42, 10.38], [3.15, -2.3, 10.45], [6.43, 8.96, 10.38]]}, "run_times": ["search for forms and paths on the learned potential PET-MAD (163 atoms): 1,304 s on 16 vCPUs (AMD EPYC).", "r²SCAN relaxations of forms, paths and saddles in the DFT code, 8 runs (163 atoms): 12 to 128 s each on one H100.", "force constants on the learned potential PET-MAD, from which DFT's optimiser starts, 5 runs (163 atoms): 60 to 131 s each on 8 vCPUs (AMD EPYC, Intel Xeon).", "search for forms and paths on the learned potential PET-MAD, 10 runs (80 to 163 atoms): 3 to 225 s each on 8 vCPUs (AMD EPYC, Intel Xeon).", "r²SCAN single point, with a search for lower electronic states, in the DFT code, 6 runs (163 to 432 atoms): 53 to 69 s each on one H100.", "PBEsol stresses of the perfect crystal, for its lattice, in the DFT code (3 atoms): 20 s on 16 vCPUs (AMD EPYC).", "PBEsol single point, with a search for lower electronic states, in the DFT code, 5 runs (163 to 432 atoms): 21 to 35 s each on one H100.", "RPBE stresses of the perfect crystal, for its lattice, in the DFT code (3 atoms): 19 s on 16 vCPUs (AMD EPYC).", "RPBE single point, with a search for lower electronic states, in the DFT code, 6 runs (163 to 432 atoms): 21 to 36 s each on one H100.", "r²SCAN single point, with a search for lower electronic states, in the DFT code (164 atoms): 61 s on one H200.", "PBEsol single point, with a search for lower electronic states, in the DFT code (164 atoms): 30 s on one H200.", "r²SCAN relaxations of forms, paths and saddles in the DFT code, 4 runs (80 atoms): 75 to 953 s each on 8 vCPUs (Intel Xeon).", "r²SCAN single point, with a search for lower electronic states, in the DFT code, 7 runs (80 to 81 atoms): 231 to 630 s each on 8 vCPUs (AMD EPYC, AMD EPYC 9755, Intel Xeon).", "PBEsol single point, with a search for lower electronic states, in the DFT code, 5 runs (80 to 81 atoms): 78 to 146 s each on 8 vCPUs (AMD EPYC, AMD EPYC 9755, Intel Xeon).", "RPBE single point, with a search for lower electronic states, in the DFT code, 5 runs (80 to 81 atoms): 89 to 196 s each on 8 vCPUs (AMD EPYC, AMD EPYC 9755).", "r²SCAN relaxation (80 atoms): 58 s on 8 vCPUs (AMD EPYC).", "rev-vdW-DF2 stresses of the perfect crystal, for its lattice, in the DFT code (3 atoms): 36 s on 16 vCPUs (Intel Xeon).", "rev-vdW-DF2 single point, with a search for lower electronic states, in the DFT code, 2 runs (80 to 81 atoms): 112 to 144 s each on 8 vCPUs (AMD EPYC, Intel Xeon).", "r²SCAN relaxation (431 atoms): 15 s on one H100.", "rev-vdW-DF2 single point, with a search for lower electronic states, in the DFT code, 2 runs (431 to 432 atoms): 26 to 34 s each on one H100."]}